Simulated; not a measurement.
{"title": "Diffusion of Cl through Mo₂C, as an interstitial", "series": ["Cl in conducting carbides, between the sites", "Light impurities in Mo₂C, between the sites"], "method": "Plane-wave PAW DFT in VASP 6.6.1, in a neutral periodic cell of the ideal crystal, of fixed size, with no spin–orbit coupling. The supercells have no spin, though PBEsol tested the guest's main structures for a moment. The learned potentials PET-OMat-S 1.0 and PET-MAD-S 1.6 proposed structures and shaped the optimiser's steps, and give none of the values. r²SCAN relaxed them with quicker settings: a coarse 2×2×2 k-mesh, a smearing of 0.2 eV, a cutoff of 400 eV, and softer PAW datasets, some with fewer semicore shells. Those also gave the guest's force constants, by central differences with the host held still. Its final energies are single points at 500 eV, with the recommended or harder datasets, on a 5×5×4 mesh in the coarse mesh's density (Harris's energy), extrapolated from a smearing of 0.1 eV to none. For those each structure was given any symmetry that it had within 0.1 Å, and stretched to those datasets' lattice, which was relaxed at 800 eV. r²SCAN+rVV10, PBEsol and RPBE gave single points at those structures on the coarse mesh, stretched to each one's own lattice (for r²SCAN+rVV10 only to first order, by the pressure), and take r²SCAN's correction for the mesh and its force constants. Each relaxed its own gases and elements.", "search": "Between them the potentials found 31 forms and tried 184 paths. r²SCAN's runs on those that could matter numbered 48 for single points, 4 for relaxations and 5 for searches for saddles. Each new saddle that converged was followed down to its ends. Twenty random cases were searched again, harder and from another seed but with the same potentials. They gave no path that was over 0.02 eV (1%) lower. The guest may push out a host atom that stays near, but the crystal has no other defect. In a real film, grain boundaries are often much faster than the lattice.", "definitions": "A migration barrier is the highest saddle of the lowest path found on which the guest can travel without end in those directions, over its lowest form. Directions are on the conventional cell's three axes. The diffusivity is a lone interstitial's, from harmonic transition-state theory for each hop found, summed over the crystal's network of them. It counts only the guest's own vibrations, and leaves out the host's, tunnelling, recrossing, expansion, melting and changes of phase. The theory fails where a barrier is under a few kT, and an error of 0.1 eV is 0.75 decades at 400 °C. The activation energy and D₀ are those of the tangent to ln D against 1/kT. The permeability is the interstitials' steady flux times a film's thickness, with 1 bar of each named gas on one side and no guest on the other. It assumes a dilute solution, surfaces in equilibrium with the gases, and that no compound of the guest forms, so under a reactive gas it's only a coefficient, to be scaled down to the guest's real activity. A relaxation volume is the defect's swelling of the crystal at a fixed shape: the rise in the cell's pressure times its volume, over the bulk modulus for an even scaling of the perfect crystal. A free crystal's can differ much where the crystal is anisotropic or its atoms shift under pressure, and a small one even in sign. The strain energy is roughly what the even swelling would release, and hasn't been taken off.", "known_errors": "We found no sound measurement for this sort of guest and host, so these values are unchecked. In tests, a still finer mesh moved barriers by up to 0.04 eV (3%) in eight cases, harder datasets at 600 eV by up to 0.01 eV (1%) in six, and a self-consistent density by as much in five. The fine mesh's own correction can be 0.2 eV (about 10%), so the path that the coarse one chose may not be quite the lowest. The cell's size wasn't tested. Relaxation volumes come from the coarse mesh, and were up to 12% off for five interstitials, and probably about 20% for copper's vacancy, though one doubtful test gave 50%. A hop that seemed to lie well under the highest had only one single point, which can miss its top.", "doubts": ["Some of these results are doubtful; see the notes after them."], "host": {"name": "Mo₂C", "structure": "anti-α-PbO₂ type", "space_group": "Pbcn (60)", "r²SCAN lattice constants, Å": [4.728, 6.056, 5.215], "r²SCAN bulk modulus, under a uniform stretch with no relaxation, GPa": 315, "supercell": "144 sites, about 12 Å or more from their images", "formation energy, eV per atom": {"r²SCAN": -0.17, "r²SCAN+rVV10": -0.17, "PBEsol": -0.2, "RPBE": -0.18}, "r²SCAN mean Bader charges, e": {"Mo": 0.77, "C": -1.54}}, "traps": "In r²SCAN, the C vacancy binds this guest by 1.46 eV. In r²SCAN, the Mo vacancy binds this guest by 4.01 eV. That vacancy isn't a plain one: with the guest a host atom leaves its site. With vacancies in equilibrium, r²SCAN has at most about 10^-11 of the guests as interstitials at 400 °C. So a measured diffusivity would be that much lower, unless the guest moves faster with vacancies, which wasn't calculated. Such traps lower the effective diffusivity, but not the steady permeation by interstitials.", "values": {"migration barrier along [0 0 1], eV": {"static": {"r²SCAN": 0.64, "r²SCAN+rVV10": 0.64, "PBEsol": 0.67, "RPBE": 0.63}, "with zero-point energies": {"r²SCAN": 0.62, "r²SCAN+rVV10": 0.63, "PBEsol": 0.66, "RPBE": 0.61}}, "migration barrier within the (0 1 0) plane, eV": {"static": {"r²SCAN": 2.23, "r²SCAN+rVV10": 2.25, "PBEsol": 2.37, "RPBE": 2.2}, "with zero-point energies": {"r²SCAN": 2.21, "r²SCAN+rVV10": 2.23, "PBEsol": 2.36, "RPBE": 2.18}}, "migration barrier in all three dimensions, eV": {"static": {"r²SCAN": 2.33, "r²SCAN+rVV10": 2.41, "PBEsol": 2.58, "RPBE": 2.21}, "with zero-point energies": {"r²SCAN": 2.33, "r²SCAN+rVV10": 2.42, "PBEsol": 2.58, "RPBE": 2.21}}, "agreement": "r²SCAN, r²SCAN+rVV10, PBEsol and RPBE put the lowest static barrier from 0.63 to 0.67 eV, a spread of 6% of r²SCAN's value.", "diffusivity in the fastest direction": {"direction, in r²SCAN at 400 °C": "along [0 0 1]", "log₁₀ D, with D in m²/s": {"100 °C": {"r²SCAN": -15.4, "r²SCAN+rVV10": -15.5, "PBEsol": -16.0, "RPBE": -15.3}, "400 °C": {"r²SCAN": -11.6, "r²SCAN+rVV10": -11.7, "PBEsol": -12.0, "RPBE": -11.6}, "800 °C": {"r²SCAN": -9.9, "r²SCAN+rVV10": -9.9, "PBEsol": -10.1, "RPBE": -9.9}}, "activation energy at 400 °C, eV": {"r²SCAN": 0.63, "r²SCAN+rVV10": 0.64, "PBEsol": 0.67, "RPBE": 0.62}, "log₁₀ D₀ at 400 °C, with D₀ in m²/s": {"r²SCAN": -6.9, "r²SCAN+rVV10": -6.9, "PBEsol": -7.0, "RPBE": -7.0}}, "diffusivity in the slowest direction": {"direction, in r²SCAN at 400 °C": "along [0 1 0]", "log₁₀ D, with D in m²/s": {"100 °C": {"r²SCAN": -38.1, "r²SCAN+rVV10": -39.3, "PBEsol": -41.5, "RPBE": -36.5}, "400 °C": {"r²SCAN": -24.1, "r²SCAN+rVV10": -24.7, "PBEsol": -25.9, "RPBE": -23.2}, "800 °C": {"r²SCAN": -17.6, "r²SCAN+rVV10": -18.0, "PBEsol": -18.7, "RPBE": -17.0}}, "activation energy at 400 °C, eV": {"r²SCAN": 2.33, "r²SCAN+rVV10": 2.42, "PBEsol": 2.58, "RPBE": 2.21}, "log₁₀ D₀ at 400 °C, with D₀ in m²/s": {"r²SCAN": -6.6, "r²SCAN+rVV10": -6.6, "PBEsol": -6.6, "RPBE": -6.6}}, "log₁₀ of the permeability in the fastest direction, in atoms m⁻¹ s⁻¹": {"under Cl₂": {"100 °C": {"r²SCAN": -57.9, "r²SCAN+rVV10": -56.0, "PBEsol": -56.8, "RPBE": -64.1}, "400 °C": {"r²SCAN": -24.6, "r²SCAN+rVV10": -23.5, "PBEsol": -24.0, "RPBE": -28.0}, "800 °C": {"r²SCAN": -9.1, "r²SCAN+rVV10": -8.4, "PBEsol": -8.7, "RPBE": -11.3}}, "under HCl and H₂": {"100 °C": {"r²SCAN": -71.2, "r²SCAN+rVV10": -69.2, "PBEsol": -69.5, "RPBE": -76.6}, "400 °C": {"r²SCAN": -32.1, "r²SCAN+rVV10": -31.0, "PBEsol": -31.2, "RPBE": -35.1}, "800 °C": {"r²SCAN": -14.0, "r²SCAN+rVV10": -13.2, "PBEsol": -13.4, "RPBE": -15.8}}}}, "the lowest form, in r²SCAN": {"form": "The guest lies 1.67 Å from the nearest site, which is one of Mo. Site with no atom of its own within 0.7 Å: C (1.8 Å from the guest). An atom of C (4.0 Å from the guest) lies off the sites, or shares one.", "guest's nearest atoms' distances, Å": {"Mo": [2.26, 2.26, 2.28, 2.43, 2.59, 2.73], "C": [2.85, 2.86, 2.93]}, "guest's Bader charge, e": -0.84, "guest's Bader volume, Å³": 13.7, "quanta of the guest's vibrations, meV": [34, 48, 49], "relaxation volume, Å³": 15.8, "strain energy of the fixed cell, eV": 0.14, "atoms around the guest (x y z from it, Å)": "Mo -0.69 -1.96 -0.90; Mo -0.67 -0.22 2.15; Mo -0.97 1.80 -1.01; Mo 1.78 -0.23 -1.64; Mo 1.87 1.41 1.11; Mo 1.79 -1.79 1.04; C 0.53 1.32 -2.48; C 0.55 2.80 0.13; C 2.92 -0.21 0.16; C 0.57 1.36 2.77; C 0.58 -3.28 0.16; Mo -0.63 -0.20 -3.36; Mo -2.97 1.35 1.05; Mo -3.00 -0.17 -1.65; Mo -0.65 2.82 1.85"}, "the highest saddle for travel along [0 0 1], in r²SCAN": {"on a hop in which": "the guest moves 1.12 Å", "form": "The guest lies 1.74 Å from the nearest site, which is one of Mo.", "guest's nearest atoms' distances, Å": {"Mo": [2.26, 2.27, 2.37, 2.46, 2.49, 2.67], "C": [2.55, 2.62, 2.82, 2.9]}, "guest's Bader charge, e": -0.8, "guest's Bader volume, Å³": 13.6, "quanta of the guest's vibrations across the path, meV": [38, 56], "relaxation volume, Å³": 16.2, "strain energy of the fixed cell, eV": 0.14, "atoms around the guest (x y z from it, Å)": "Mo -1.50 -1.67 0.25; Mo 1.60 0.55 1.51; Mo 1.35 -1.36 -1.39; Mo -1.35 1.98 0.53; Mo -1.23 0.21 -2.16; C -2.50 0.21 -0.46; C 2.57 0.22 -0.45; Mo 1.40 1.82 -1.36; C -0.01 1.77 2.19; C 0.12 -2.86 -0.46; C 0.08 3.22 -0.44; Mo -1.09 0.21 3.11; Mo 1.29 -2.87 1.28; C -2.30 -1.26 2.18; C 0.07 1.72 -3.00"}, "the highest saddle for travel within the (0 1 0) plane, in r²SCAN": {"on a hop in which": "an atom of C moves 3.03 Å", "form": "The guest lies 1.77 Å from the nearest site, which is one of Mo. Site with no atom of its own within 0.7 Å: C (1.9 Å from the guest). An atom of C (2.7 Å from the guest) lies off the sites, or shares one.", "guest's nearest atoms' distances, Å": {"Mo": [2.29, 2.3, 2.31, 2.49, 2.58, 2.6], "C": [2.74, 2.89, 2.91, 2.93]}, "guest's Bader charge, e": -0.8, "guest's Bader volume, Å³": 13.6, "quanta of the guest's vibrations, meV": [33, 43, 47], "relaxation volume, Å³": 17.6, "strain energy of the fixed cell, eV": 0.17, "atoms around the guest (x y z from it, Å)": "Mo -0.82 -0.13 2.13; Mo -0.48 -1.86 -1.26; Mo -1.01 1.80 -1.03; Mo 1.78 -0.12 -1.74; Mo 1.81 1.49 1.06; Mo 1.73 -1.68 0.97; C -1.96 -1.92 -0.05; C 2.88 -0.14 0.10; C 0.48 2.87 0.08; C 0.47 1.39 -2.53; C 0.49 1.42 2.71; C 0.58 -3.22 0.06; Mo -3.06 -0.18 -1.54; Mo -0.72 2.88 1.79"}, "the highest saddle for travel in all three dimensions, in r²SCAN": {"on a hop in which": "an atom of C moves 2.31 Å", "form": "The guest lies 1.7 Å from the nearest site, which is one of Mo. Site with no atom of its own within 0.7 Å: C (1.8 Å from the guest). An atom of C (2.7 Å from the guest) lies off the sites, or shares one.", "guest's nearest atoms' distances, Å": {"Mo": [2.17, 2.22, 2.26, 2.28], "C": [2.57, 2.69, 2.72]}, "guest's Bader charge, e": -0.75, "guest's Bader volume, Å³": 13.6, "quanta of the guest's vibrations, meV": [45, 52, 64], "relaxation volume, Å³": 22.1, "strain energy of the fixed cell, eV": 0.27, "atoms around the guest (x y z from it, Å)": "Mo -2.16 0.06 0.19; Mo 0.98 -1.73 -0.98; Mo 0.63 0.24 2.16; Mo 0.88 1.89 -0.91; C 1.93 0.15 -1.68; C 1.88 1.64 1.01; C -1.66 -1.80 1.20; Mo 3.10 0.21 0.07; Mo 0.60 -2.81 1.83; C -2.97 0.15 -1.68; Mo -1.70 1.61 -2.49; Mo 0.67 0.17 -3.35; Mo -1.78 -1.40 -2.57; C -0.53 -2.93 -1.79"}, "path": {"about": "These hops can be repeated without end, with any steps between forms that differ by under 0.35 Å, which are taken to have no barrier and aren't listed. Energies here are r²SCAN's with the quicker settings, which can be 0.1 eV or more off, over form A, which is the lowest. A form with no energy wasn't fully relaxed in DFT, and its shape may be a learned potential's. A is in none of these hops, so the barrier includes their forms' height over it, and reaching them from A may cost more.", "forms": {"A": {"energy, eV": 0.0, "form": "The guest lies 1.67 Å from the nearest site, which is one of Mo. Site with no atom of its own within 0.7 Å: C (1.8 Å from the guest). An atom of C (4.0 Å from the guest) lies off the sites, or shares one.", "guest's nearest atoms' distances, Å": {"Mo": [2.26, 2.26, 2.28, 2.43, 2.59, 2.73], "C": [2.85, 2.86, 2.93]}}, "B": {"energy, eV": 0.4, "form": "The guest lies 2.05 Å from the nearest site, which is one of Mo.", "guest's nearest atoms' distances, Å": {"Mo": [2.33, 2.33, 2.35, 2.35, 2.43, 2.43], "C": [2.55, 2.55, 2.86, 2.96, 2.96]}}, "C": {"energy, eV": null, "form": "The guest lies 1.5 Å from the nearest site, which is one of Mo. Sites with no atom of their own within 0.7 Å: Mo (1.5 Å from the guest), Mo (1.5 Å from the guest). An atom of Mo (2.2 Å from the guest) lies off the sites, or shares one. An atom of Mo (2.2 Å from the guest) lies off the sites, or shares one.", "guest's nearest atoms' distances, Å": {"Mo": [2.21, 2.21, 2.42, 2.44], "C": [2.63, 2.66, 2.71, 2.79]}}, "D": {"energy, eV": null, "form": "The guest lies 1.45 Å from the nearest site, which is one of Mo. Sites with no atom of their own within 0.7 Å: Mo (1.5 Å from the guest), Mo (1.5 Å from the guest). An atom of Mo (2.2 Å from the guest) lies off the sites, or shares one. An atom of Mo (2.2 Å from the guest) lies off the sites, or shares one.", "guest's nearest atoms' distances, Å": {"Mo": [2.2, 2.21, 2.39, 2.45, 2.82], "C": [2.55, 2.65, 2.72]}}}, "hops": [{"from": "B", "to": "C", "in which": "the guest moves 1.12 Å", "top, eV": 0.66}, {"from": "C", "to": "D", "in which": "the guest moves 0.44 Å", "top, eV": 0.56}, {"from": "D", "to": "C", "in which": "the guest moves 0.66 Å", "top, eV": 0.59}, {"from": "C", "to": "B", "in which": "the guest moves 1.12 Å", "top, eV": 0.66}]}, "notes_on_the_results": {"doubts": ["This crystal has empty places, and in the lowest interstitial at least one of its atoms has left its own site, which may take a high barrier. The values assume that such an atom stays near, though it may go off altogether and leave the guest with a vacancy. By the quicker settings, the guest in the undisturbed crystal lies about 0.4 eV higher, and would have a higher solution energy, a stronger binding to vacancies and perhaps a lower barrier, by up to that much.", "The fixed cell holds 0.27 eV of strain with the highest saddle of a further direction, and in a larger one its energy would probably be lower by half of that or more.", "At a limiting saddle it's mostly the host's atoms that move, so its prefactor assumes a quantum of 20 meV for them."]}, "run_times": ["a perfect crystal, relaxed in r²SCAN in VASP, 4 runs (1 to 12 atoms): 68 to 1,461 s each on 32 vCPUs (AMD EPYC, Intel Xeon).", "a perfect crystal, relaxed in PBEsol in VASP, 3 runs (1 to 12 atoms): 40 to 819 s each on 32 vCPUs (AMD EPYC).", "a perfect crystal, relaxed in RPBE in VASP, 3 runs (1 to 12 atoms): 35 to 902 s each on 32 vCPUs (AMD EPYC, Intel Xeon).", "a perfect crystal, relaxed in r²SCAN+rVV10 in VASP, 3 runs (1 to 12 atoms): 50 to 835 s each on 32 vCPUs (AMD EPYC, Intel Xeon).", "a reference gas, relaxed in r²SCAN in VASP, with its vibrations, 3 runs (2 atoms): 197 to 272 s each on 16 vCPUs (AMD EPYC).", "a reference gas, relaxed in PBEsol in VASP, with its vibrations, 3 runs (2 atoms): 118 to 195 s each on 16 vCPUs (AMD EPYC).", "a reference gas, relaxed in RPBE in VASP, with its vibrations, 3 runs (2 atoms): 90 to 118 s each on 16 vCPUs (AMD EPYC).", "a reference gas, relaxed in r²SCAN+rVV10 in VASP, with its vibrations, 3 runs (2 atoms): 550 to 918 s each on 16 vCPUs (AMD EPYC).", "single points in r²SCAN and r²SCAN+rVV10 in VASP, with Bader charges by critic2, and r²SCAN's levels on the fine mesh, 7 runs (144 to 145 atoms): 6,615 to 16,767 s each on 32 vCPUs (AMD EPYC, Intel Xeon).", "a PBEsol single point in VASP, on the coarse mesh, 7 runs (144 to 145 atoms): 1,080 to 2,398 s each on 16 vCPUs (AMD EPYC, Intel Xeon).", "a RPBE single point in VASP, on the coarse mesh, 7 runs (144 to 145 atoms): 1,708 to 2,488 s each on 16 vCPUs (AMD EPYC, Intel Xeon).", "a search for forms and paths with the learned potential PET-OMat-S 1.0, which only proposes structures (145 atoms): 864 s on 8 vCPUs (AMD EPYC).", "a search for forms and paths with the learned potential PET-MAD-S 1.6, which only proposes structures (145 atoms): 1,677 s on 8 vCPUs (Intel Xeon).", "the choice of the next runs, with any further paths from the learned potential PET-OMat-S 1.0, 8 runs: 2 to 4 s each on 4 vCPUs (AMD EPYC, Intel Xeon).", "a r²SCAN single point in VASP, to screen a proposed structure, 48 runs (145 atoms): 1,112 to 3,446 s each on 16 vCPUs (AMD EPYC, Intel Xeon).", "a r²SCAN relaxation in VASP, with the guest's force constants, 4 runs (145 atoms): 4,066 to 7,712 s each on 32 vCPUs (AMD EPYC, Intel Xeon).", "a r²SCAN search for a saddle in VASP, with the guest's force constants and a descent to its ends, 5 runs (145 atoms): 8,344 to 19,352 s each on 32 vCPUs (AMD EPYC, Intel Xeon).", "PBEsol single points in VASP, with and without spin, 2 runs (145 atoms): 3,873 to 4,648 s each on 16 vCPUs (AMD EPYC)."]}